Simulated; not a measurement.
{"series": "OH replaced by X (2.3 per nm², or 4 for each (1×1) cell of the unreconstructed face), on hydroxylated bixbyite In₂O₃(111), with 3.4 bridging OH per nm²", "what_changes": "the halogen X", "about": "These values are gathered from the members' own records, and the series may have further members that aren't given here. A pair of members is compared in the methods that have both. The methods disagree on it if two put it in opposite orders, each by more than any stated margin, and it's otherwise too close to tell if one is within that margin. Signs are counted likewise. A percentage is null where the mean size is within the margin. Agreement between methods doesn't show that they're right.", "quantities": [{"quantity": "the mean energy of OH(surface) + HX(g) → X(surface) + H₂O(g), in eV", "methods_and_checks": ["r²SCAN+rVV10, on the lowest structures that a search on learned potentials and DFT's relaxations found. A mean or a change counts from the starting surface. RPBE, rev-vdW-DF2 and HSE06 are single points on the r²SCAN+rVV10 structures and lattice, and of those only rev-vdW-DF2 has dispersion. The cell keeps the untreated lattice, so a modified layer can be strained. Energies have no zero-point, thermal or spin–orbit terms, and none is a barrier. These values haven't been checked against measurements."], "members": [{"member": "F", "note": "The added atoms lie on the surface, and break none of its back bonds.", "r²SCAN+rVV10": -0.36, "RPBE": -0.44, "rev-vdW-DF2": -0.33, "HSE06": -0.39}, {"member": "Cl", "note": "The added atoms lie on the surface, and break none of its back bonds.", "r²SCAN+rVV10": -0.9, "RPBE": -0.74, "rev-vdW-DF2": -0.82, "HSE06": -0.9}, {"member": "Br", "note": "The added atoms lie on the surface, and break none of its back bonds.", "r²SCAN+rVV10": -1.1, "RPBE": -0.88, "rev-vdW-DF2": -1.0, "HSE06": -1.08}], "agreement": {"margin": 0.03, "all methods": {"on_each_member's_sign": {"agree": 3, "disagree": 0}, "on_each_pair's_order": {"agree": 3, "disagree": 0}}, "RPBE against r²SCAN+rVV10": {"on_each_member's_sign": {"agree": 3, "disagree": 0}, "on_each_pair's_order": {"agree": 3, "disagree": 0}, "mean_difference": 0.1, "mean_absolute_difference_as_percent_of_the_mean_size": 19.5, "mean_absolute_difference_in_changes_between_members_as_percent_of_their_mean_size": 40.5}, "rev-vdW-DF2 against r²SCAN+rVV10": {"on_each_member's_sign": {"agree": 3, "disagree": 0}, "on_each_pair's_order": {"agree": 3, "disagree": 0}, "mean_difference": 0.07, "mean_absolute_difference_as_percent_of_the_mean_size": 8.9, "mean_absolute_difference_in_changes_between_members_as_percent_of_their_mean_size": 9.5}, "HSE06 against r²SCAN+rVV10": {"on_each_member's_sign": {"agree": 3, "disagree": 0}, "on_each_pair's_order": {"agree": 3, "disagree": 0}, "mean_difference": -0.00333, "mean_absolute_difference_as_percent_of_the_mean_size": 2.1, "mean_absolute_difference_in_changes_between_members_as_percent_of_their_mean_size": 6.8}}}, {"quantity": "the rise of the vacuum level over the slab's inside, in eV", "methods_and_checks": ["r²SCAN+rVV10, on the lowest structures that a search on learned potentials and DFT's relaxations found. A mean or a change counts from the starting surface. RPBE, rev-vdW-DF2 and HSE06 are single points on the r²SCAN+rVV10 structures and lattice, and of those only rev-vdW-DF2 has dispersion. The cell keeps the untreated lattice, so a modified layer can be strained. Energies have no zero-point, thermal or spin–orbit terms, and none is a barrier. These values haven't been checked against measurements."], "members": [{"member": "F", "r²SCAN+rVV10": 1.02, "RPBE": 0.98, "rev-vdW-DF2": 1.01, "HSE06": 1.04}, {"member": "Cl", "r²SCAN+rVV10": 1.3, "RPBE": 1.26, "rev-vdW-DF2": 1.24, "HSE06": 1.34}, {"member": "Br", "r²SCAN+rVV10": 1.27, "RPBE": 1.22, "rev-vdW-DF2": 1.19, "HSE06": 1.31}], "agreement": {"margin": 0.03, "all methods": {"on_each_member's_sign": {"agree": 3, "disagree": 0}, "on_each_pair's_order": {"agree": 2, "disagree": 0, "too_close_to_tell": 1}}, "RPBE against r²SCAN+rVV10": {"on_each_member's_sign": {"agree": 3, "disagree": 0}, "on_each_pair's_order": {"agree": 2, "disagree": 0, "too_close_to_tell": 1}, "mean_difference": -0.0433, "mean_absolute_difference_as_percent_of_the_mean_size": 3.6, "mean_absolute_difference_in_changes_between_members_as_percent_of_their_mean_size": 3.6}, "rev-vdW-DF2 against r²SCAN+rVV10": {"on_each_member's_sign": {"agree": 3, "disagree": 0}, "on_each_pair's_order": {"agree": 2, "disagree": 0, "too_close_to_tell": 1}, "mean_difference": -0.05, "mean_absolute_difference_as_percent_of_the_mean_size": 4.2, "mean_absolute_difference_in_changes_between_members_as_percent_of_their_mean_size": 25.0}, "HSE06 against r²SCAN+rVV10": {"on_each_member's_sign": {"agree": 3, "disagree": 0}, "on_each_pair's_order": {"agree": 2, "disagree": 0, "too_close_to_tell": 1}, "mean_difference": 0.0333, "mean_absolute_difference_as_percent_of_the_mean_size": 2.8, "mean_absolute_difference_in_changes_between_members_as_percent_of_their_mean_size": 7.1}}}, {"quantity": "the energy to take off InX₃(g), in eV", "methods_and_checks": ["r²SCAN+rVV10. Each value is one local removal from the lowest structure that a search found, with ligands from within 5 Å. What stays behind was only relaxed, so a value is an upper bound, and can jump by several eV between members with the atom that was within reach and how well its hole heals. All the methods share those structures, so their agreement doesn't make such a jump a trend in etching. None has been checked against a measurement. RPBE, rev-vdW-DF2 and HSE06 are single points on the r²SCAN+rVV10 structures and lattice, and of those only rev-vdW-DF2 has dispersion. The cell keeps the untreated lattice, so a modified layer can be strained. Energies have no zero-point, thermal or spin–orbit terms, and none is a barrier."], "members": [{"member": "F", "note": "Bonds cut: 5 In–O and 7 In–F. It had none of its 3 ligands, and took 3 from other atoms.", "r²SCAN+rVV10": 8.96, "RPBE": 6.51, "rev-vdW-DF2": 7.89, "HSE06": 7.68}, {"member": "Cl", "note": "Bonds cut: 5 In–O and 7 In–Cl. It had none of its 3 ligands, and took 3 from other atoms.", "r²SCAN+rVV10": 8.65, "RPBE": 5.67, "rev-vdW-DF2": 7.54, "HSE06": 7.12}, {"member": "Br", "note": "Bonds cut: 5 In–O and 7 In–Br. It had none of its 3 ligands, and took 3 from other atoms.", "r²SCAN+rVV10": 8.58, "RPBE": 5.42, "rev-vdW-DF2": 7.43, "HSE06": 6.95}], "agreement": {"margin": 0.03, "all methods": {"on_each_member's_sign": {"agree": 3, "disagree": 0}, "on_each_pair's_order": {"agree": 3, "disagree": 0}}, "RPBE against r²SCAN+rVV10": {"on_each_member's_sign": {"agree": 3, "disagree": 0}, "on_each_pair's_order": {"agree": 3, "disagree": 0}, "mean_difference": -2.86, "mean_absolute_difference_as_percent_of_the_mean_size": 32.8, "mean_absolute_difference_in_changes_between_members_as_percent_of_their_mean_size": 186.8}, "rev-vdW-DF2 against r²SCAN+rVV10": {"on_each_member's_sign": {"agree": 3, "disagree": 0}, "on_each_pair's_order": {"agree": 3, "disagree": 0}, "mean_difference": -1.11, "mean_absolute_difference_as_percent_of_the_mean_size": 12.7, "mean_absolute_difference_in_changes_between_members_as_percent_of_their_mean_size": 21.1}, "HSE06 against r²SCAN+rVV10": {"on_each_member's_sign": {"agree": 3, "disagree": 0}, "on_each_pair's_order": {"agree": 3, "disagree": 0}, "mean_difference": -1.48, "mean_absolute_difference_as_percent_of_the_mean_size": 17.0, "mean_absolute_difference_in_changes_between_members_as_percent_of_their_mean_size": 92.1}}}]}